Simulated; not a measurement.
{"formula": "Y6GeAs2Te3", "space_group": "C2/m", "property": "plasma frequency and Fermi velocity", "method": {"name": "r²SCAN+rVV10", "program": "The DFT code and BoltzTraP2 26.3.1", "known_error": "In our tests on 28 metals, its plasma frequencies missed the measured ones by 13% in the median and were mostly too high, most of all in the magnets Fe and FeSn, at 1.7 and 2.6 times the measured."}, "notes": ["BoltzTraP2 interpolated the bands from 481 irreducible k-points. The sums over the Fermi surface are at 300 K, without spin–orbit coupling. The plasma frequency is Drude's, unscreened. All electrons are taken to have one mean free path λ, which isn't calculated. Correlations that make electrons heavier are left out."], "values": {"plasma_frequency_eV": 3.72, "rms_fermi_velocity_1e5_m_per_s": 6.7, "resistivity_times_mean_free_path_1e-16_ohm_m2": 24.9, "lowest_plasma_frequency_eV": 3.1, "highest_plasma_frequency_eV": 4.07, "resistivity_times_mean_free_path_along_best_axis_1e-16_ohm_m2": 20.8, "resistivity_times_mean_free_path_along_worst_axis_1e-16_ohm_m2": 33.6}, "structure": {"cell": {"a": 18.572, "b": 4.2, "c": 8.545, "beta": 104.66}, "sites": [["Y", "4i", 0.1584, 0, 0.0985], ["Y", "4i", 0.1733, 0, 0.5667], ["Y", "4i", 0.4944, 0, 0.769], ["Ge", "2a", 0, 0, 0], ["As", "4i", 0.3329, 0, 0.6657], ["Te", "2c", 0, 0, 0.5], ["Te", "4i", 0.3321, 0, 0.167]], "relaxed_in": "r²SCAN+rVV10", "starting_structure": "a guess, made by putting other elements into a known structure and scaling its cell"}, "ground_state": {"method": "r²SCAN+rVV10", "program": "dft", "energy_above_hull_meV_per_atom": 4, "magnetic_order": "none"}, "notes_on_the_results": {"notes": ["The plasma frequency is 4.07 eV along b, 3.93 at 17° from [101] and 3.10 at 24° from [10−1], with a root mean square of 3.72. On their own k-mesh, these sums have 0.32 states per eV and atom at the Fermi level.", "The resistivity times λ is 20.8 × 10⁻¹⁶ Ω m² along b, 23.4 at 23° from [101] and 33.6 at 19° from [10−1], with a harmonic mean of 24.9."]}, "run_times": {"this_property": ["r²SCAN+rVV10 single point with band energies, 5 runs (12 atoms, 160 k-points): from 17 s to 39 s (both of those: bands at 320 k-points) on 16 vCPUs, summing to 2.2 min.", "BoltzTraP2, band interpolation and Boltzmann transport, 3 runs (12 atoms, 3 bands): from 5 s (80 irreducible k-points) to 6 s (481 irreducible k-points) on 4 vCPUs (AMD EPYC), summing to 16 s.", "Together these used 36 vCPU-minutes."]}}